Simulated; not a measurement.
{"material": "P-42₁m BaSe₃(100) on Ama2 Sr₂SnS₄(100)", "family": "junctions of semiconductors and insulators", "design": {"substrate": "Sr2SnS4", "film": "BaSe3", "fit": 1}, "method": "One abrupt interface between two stoichiometric slabs in vacuum, at 0 K, with the film strained to the substrate. Indices are on the axes of each space group's standard setting. Each crystal was relaxed beforehand in r²SCAN+rVV10 in VASP. The learned potential PET-MAD ranked its faces and endings, and with D3 chose the arrangement, and but for magnetic metals and some other magnets set the film's thinning and inner displacements and each slab's far face, which DFT holds as they are. r²SCAN+rVV10 in our DFT code (PAW, 480 eV, dipole correction) relaxed up to 6 Å on each side of the interface, and the same atoms of each slab alone, for up to three pairs of endings. The values are those of the pair with the highest work of separation less the cost of its two cuts, which is the potential's. Band edges are those of the unstrained bulk crystals in HSE06, plus any spin–orbit shift from r²SCAN in VASP, lined up by the atoms' potentials in each slab's middle, and followed to the interface along any field there.", "check_against_measurements": {"summary": "The valence offsets were compared with published measurements on 103 pairs, whatever face was measured, and the conduction offsets on 40, many of them derived from measured gaps. They were 0.91 and 0.93 eV off (root mean square). Half of the valence offsets were within 0.38 eV, but 19 missed by over 1 eV, and the worst by 3.9 eV. Sorted afterwards, those with a face that is said to be made neutral by a partly filled plane, or with a warning of a field, did no better than predicting no change, and those with a gap of over 6 eV were about 1.2 eV off. The work and the dipole are unchecked. About a fifth of the library was added after this comparison: most of its magnets, ordered alloys and semimetals, every crystal of over 24 atoms, and those with Pr, Nd or a noble gas.", "properties": {"valence offset": {"bar": "missed, with a mean error in a change of 0.92 eV, against a bar of 0.35 and 1.76 for predicting no change", "least_change_taken_as_resolved": "0.95 eV"}, "conduction offset": {"bar": "missed, with a mean error in a change of 0.70 eV, against a bar of 0.35 and 1.42 for predicting no change", "least_change_taken_as_resolved": "0.95 eV"}}}, "warnings": ["Sr₂SnS₄'s bare levels, and so the dipole, are those of its partly filled plane, and may be far from a real surface's.", "Nothing tests whether the two crystals would react, or whether this interface could be grown. Other faces, endings or oxygen contents can give very different values."], "caution": "Some of these results are doubtful; see the notes after them.", "substrate": {"formula": "Sr2SnS4", "space_group": "Ama2", "lattice_lengths_A": [9.994, 10.327, 7.275], "face": "(100)", "cells_in_the_ending": 2, "outer_planes_before_relaxing": "Sr, S₂ at 0.5 Å, Sr₂Sn₂S₄ at 2.5 Å", "hse06_gap_eV": 3.59, "r2scan_rvv10_gap_without_spin_orbit_coupling_eV": 3.03, "spin_orbit_coupling_included": true, "bare_ionisation_energy_eV": 5.59, "bare_electron_affinity_eV": 2.01}, "film": {"formula": "BaSe3", "space_group": "P-42_1m", "lattice_lengths_A": [7.308, 7.308, 4.229], "face": "(100)", "cells_in_the_ending": 1, "outer_planes_before_relaxing": "Se, BaSe at 1.4 Å, Se at 2.8 Å", "note": "The lattice lengths are the unstrained crystal's, and the bare levels the strained film's.", "hse06_gap_eV": 1.86, "r2scan_rvv10_gap_without_spin_orbit_coupling_eV": 1.33, "spin_orbit_coupling_included": true, "bare_ionisation_energy_eV": 5.89, "bare_electron_affinity_eV": 4.03}, "fit": "5 cells of BaSe₃(100) on 4 of Sr₂SnS₄(100), with [010] along [001], in 150.3 Å² and 252 atoms; the film is strained by −0.4% and −2.3% in the plane and +1.3% along its normal", "values": {"valence_offset_eV": 0.76, "conduction_offset_eV": -0.96, "work_of_separation_J_per_m2": 0.52, "shortest_distance_across_A": 3.0, "interface_dipole_eV": 1.07, "alignment": "straddling (type I), with the lower conduction edge in BaSe₃ and the higher valence edge in BaSe₃"}, "standard_errors": {}, "definitions": {"valence_offset_eV": "The film's valence edge less the substrate's.", "conduction_offset_eV": "The film's conduction edge less the substrate's.", "work_of_separation_J_per_m2": "The energy to part the interface into two relaxed slabs, with the film still strained.", "shortest_distance_across_A": "The shortest distance between an atom of the substrate and one of the film.", "interface_dipole_eV": "How far joining raises the film's levels against the substrate's, from where a common vacuum level puts them."}, "search": ["the learned potential PET-MAD, with D3's dispersion, relaxed 32 placings, and has a work of separation of 0.53 J/m² for this one", "Sr₂SnS₄(100) is made neutral by a partly filled outer plane, and ends, before relaxing and in 2 cells of its face, in Sr, S₂ at 0.5 Å, Sr₂Sn₂S₄ at 2.5 Å", "BaSe₃ ends, before relaxing and in one cell of its face, in Se, BaSe at 1.4 Å, Se at 2.8 Å"], "other_endings": [], "bonding": "shortest distance across 3.00 Å (Se–S, the film's atom first); contacts within 1.17 times their covalent radii and 0.7 Å of both atoms' shortest: Ba–S 4.0 per nm² at 3.11–3.51 Å, Se–Sr 5.3 per nm² at 3.18–3.58 Å", "structure": {"cell_A": [[4.19, 5.947, 0.0], [-16.885, 11.894, 0.0], [0.0, 0.0, 60.48]], "symbols": "Sr S S Sr Sn S S Sr Sn S S S S Sr Sr S S Sr Sn S S Sr Sn S S S S Sr Sr S S Sr Sn S S Sr Sn S S S S Sr Sr S S Sr Sn S S Sr Sn S S S S Sr Sr S S Sr Sn S S Sr Sn S S S S Sr Sr S S Sr Sn S S Sr Sn S S S S Sr Sr S S Sr Sn S S Sr Sn S S S S Sr Sr S S Sr Sn S S Sr Sn S S S S Sr Se Ba Se Se Se Ba Se Se Se Ba Se Se Se Ba Se Se Se Ba Se Se Se Ba Se Se Se Ba Se Se Se Ba Se Se Se Ba Se Se Se Ba Se Se Se Ba Se Se Se Ba Se Se Se Ba Se Se Se Ba Se Se Se Ba Se Se Se Ba Se Se Se Ba Se Se Se Ba Se Se Se Ba Se Se Se Ba Se Se Se Ba Se Se Se Ba Se Se Se Ba Se Se Se Ba Se Se Se Ba Se Se Se Ba Se Se Se Ba Se Se Se Ba Se Se Se Ba Se Se Se Ba Se Se Se Ba Se Se Se Ba Se Se Se Ba Se Se Se Ba Se Se Se Ba Se Se", "substrate_atoms": 112, "positions_from_the_learned_potential_A": [[-4.18, 11.74, 7.49], [-5.47, 6.17, 7.78], [1.4, 6.45, 7.67], [0.52, 4.48, 9.74], [-4.41, 7.52, 9.47], [0.22, 1.63, 9.61], [-4.81, 9.91, 9.6], [-5.49, 4.1, 9.99], [-2.21, 1.81, 9.59], [-2.03, 7.35, 9.33], [-2.57, 4.15, 9.56], [-5.09, 6.59, 11.6], [1.19, 6.66, 11.59], [-8.43, 5.97, 12.07], [-2.13, 6.02, 12.03], [-0.51, 3.34, 12.63], [-2.63, 9.28, 12.63], [-4.58, 8.02, 14.58], [0.32, 4.46, 14.58], [-7.08, 6.63, 14.58], [2.67, 4.9, 14.58], [-2.45, 2.07, 14.58], [-5.99, 4.46, 14.58], [-0.76, 6.63, 14.58], [-3.64, 4.9, 14.58], [-0.51, 3.34, 16.53], [-2.63, 9.28, 16.53], [-4.26, 11.89, 17.08], [-2.13, 5.94, 17.08], [-5.13, 6.59, 17.62], [1.19, 6.59, 17.62], [0.65, 4.34, 19.57], [-4.35, 7.75, 19.57], [0.18, 1.51, 19.57], [-4.73, 10.11, 19.57], [-5.66, 4.34, 19.57], [-2.22, 1.81, 19.57], [-1.94, 7.46, 19.57], [-2.61, 4.17, 19.57], [-5.13, 6.54, 21.49], [1.22, 6.56, 21.49], [-4.29, 11.87, 22.07], [-1.99, 6.04, 22.12], [-0.17, 3.44, 22.94], [-2.71, 9.3, 22.62], [-4.86, 7.9, 24.12], [0.52, 4.99, 24.69], [-7.3, 6.51, 24.71], [2.85, 5.4, 24.7], [-1.99, 2.3, 25.18], [-2.01, 10.3, 24.72], [-0.66, 7.05, 24.62], [-3.8, 4.8, 24.41], [-0.16, 4.14, 26.8], [-3.1, 8.86, 26.41], [-2.58, 5.91, 26.77], [-12.63, 17.68, 7.49], [-13.91, 12.12, 7.78], [-7.05, 12.4, 7.67], [-7.93, 10.43, 9.74], [-12.85, 13.47, 9.47], [-8.23, 7.58, 9.61], [-13.25, 15.86, 9.6], [-13.94, 10.05, 9.99], [-10.65, 7.76, 9.59], [-10.47, 13.3, 9.33], [-11.01, 10.09, 9.56], [-13.53, 12.54, 11.6], [-7.25, 12.61, 11.59], [0.01, 0.02, 12.07], [-10.58, 11.97, 12.03], [-8.95, 9.28, 12.63], [-11.07, 15.23, 12.63], [-13.02, 13.97, 14.58], [-8.12, 10.41, 14.58], [-15.52, 12.58, 14.58], [-5.77, 10.84, 14.58], [-10.89, 8.02, 14.58], [-14.44, 10.41, 14.58], [-9.21, 12.58, 14.58], [-12.08, 10.84, 14.58], [-8.95, 9.28, 16.53], [-11.07, 15.23, 16.53], [4.19, 5.94, 17.08], [-10.57, 11.89, 17.08], [-13.57, 12.54, 17.62], [-7.26, 12.54, 17.62], [-7.79, 10.29, 19.57], [-12.79, 13.7, 19.57], [-8.26, 7.46, 19.57], [-13.18, 16.06, 19.57], [-14.11, 10.29, 19.57], [-10.67, 7.75, 19.57], [-10.38, 13.41, 19.57], [-11.05, 10.11, 19.57], [-13.62, 12.54, 21.51], [-7.23, 12.48, 21.5], [0.16, 0.23, 22.21], [-10.62, 11.88, 22.08], [-8.95, 9.21, 22.62], [-11.24, 15.34, 22.43], [-13.67, 14.51, 23.81], [-8.22, 10.5, 24.48], [-15.05, 12.34, 24.94], [-5.86, 10.65, 24.67], [-10.51, 7.71, 24.89], [-10.28, 16.02, 24.53], [-9.16, 12.69, 24.54], [-12.1, 10.09, 24.11], [-9.08, 9.76, 26.58], [-11.65, 14.67, 26.1], [-11.38, 11.73, 26.33], [-11.79, 12.71, 52.99], [-9.01, 13.11, 51.27], [-11.52, 10.77, 51.68], [-13.44, 10.32, 50.25], [-11.5, 13.21, 49.15], [-11.08, 10.15, 47.83], [-11.78, 15.12, 47.75], [-9.87, 15.51, 46.4], [-11.91, 12.5, 45.53], [-8.95, 13.15, 44.11], [-11.63, 10.61, 44.11], [-13.5, 10.2, 42.69], [-11.46, 13.22, 41.83], [-11.05, 10.18, 40.41], [-11.75, 15.11, 40.41], [-9.87, 15.51, 38.99], [-11.91, 12.5, 38.13], [-8.95, 13.15, 36.71], [-11.63, 10.61, 36.71], [-13.5, 10.2, 35.29], [-11.46, 13.22, 34.43], [-11.0, 10.19, 32.96], [-11.77, 15.11, 33.0], [-9.89, 15.51, 31.58], [-11.92, 12.41, 30.53], [-8.79, 13.03, 29.68], [-11.59, 10.41, 29.26], [-13.45, 9.84, 27.85], [1.71, 3.19, 52.99], [-12.39, 15.49, 51.27], [-14.9, 13.15, 51.68], [0.06, 0.8, 50.25], [2.01, 3.69, 49.15], [-14.46, 12.53, 47.83], [1.72, 5.61, 47.75], [3.63, 5.99, 46.4], [1.59, 2.98, 45.53], [-12.33, 15.53, 44.11], [-15.01, 12.98, 44.11], [0.01, 0.69, 42.69], [2.05, 3.7, 41.83], [-14.43, 12.56, 40.41], [1.76, 5.59, 40.41], [3.63, 5.99, 38.99], [1.59, 2.98, 38.13], [-12.33, 15.53, 36.71], [-15.01, 12.98, 36.71], [0.01, 0.69, 35.29], [2.05, 3.7, 34.43], [-14.4, 12.55, 32.97], [1.78, 5.6, 33.01], [3.65, 5.94, 31.57], [1.58, 2.82, 30.56], [-12.25, 15.58, 29.2], [-15.24, 12.91, 28.99], [-0.34, 0.56, 27.78], [-1.66, 5.57, 52.99], [1.12, 5.98, 51.27], [-1.39, 3.63, 51.68], [-3.31, 3.18, 50.25], [-1.37, 6.07, 49.15], [-0.95, 3.01, 47.83], [-1.65, 7.99, 47.75], [0.26, 8.37, 46.4], [-1.78, 5.36, 45.53], [1.18, 6.02, 44.11], [-1.5, 3.47, 44.11], [-3.37, 3.07, 42.69], [-1.33, 6.08, 41.83], [-0.92, 3.04, 40.41], [-1.62, 7.97, 40.41], [0.26, 8.37, 38.99], [-1.78, 5.36, 38.13], [1.18, 6.02, 36.71], [-1.5, 3.47, 36.71], [-3.37, 3.07, 35.29], [-1.33, 6.08, 34.43], [-0.91, 3.0, 33.03], [-1.62, 8.02, 33.07], [0.26, 8.36, 31.6], [-1.75, 5.27, 30.7], [1.12, 5.9, 29.46], [-1.66, 3.2, 29.48], [-3.48, 2.97, 27.91], [-5.04, 7.95, 52.99], [-2.26, 8.36, 51.27], [-4.77, 6.01, 51.68], [-6.69, 5.56, 50.25], [-4.75, 8.45, 49.15], [-4.33, 5.39, 47.83], [-5.03, 10.37, 47.75], [-3.12, 10.75, 46.4], [-5.16, 7.74, 45.53], [-2.2, 8.4, 44.11], [-4.88, 5.85, 44.11], [-6.75, 5.44, 42.69], [-4.71, 8.46, 41.83], [-4.29, 5.42, 40.41], [-4.99, 10.35, 40.41], [-3.12, 10.75, 38.99], [-5.16, 7.74, 38.13], [-2.2, 8.4, 36.71], [-4.88, 5.85, 36.71], [-6.75, 5.44, 35.29], [-4.71, 8.46, 34.43], [-4.23, 5.48, 33.05], [-4.98, 10.39, 33.03], [-3.04, 10.93, 31.75], [-5.01, 8.0, 30.67], [-2.15, 9.1, 29.44], [-4.53, 6.11, 29.29], [-5.87, 6.29, 27.31], [-8.42, 10.33, 52.99], [-5.63, 10.73, 51.27], [-8.14, 8.39, 51.68], [-10.07, 7.94, 50.25], [-8.12, 10.83, 49.15], [-7.71, 7.77, 47.83], [-8.41, 12.74, 47.75], [-6.5, 13.13, 46.4], [-8.54, 10.12, 45.53], [-5.57, 10.77, 44.11], [-8.25, 8.23, 44.11], [-10.12, 7.82, 42.69], [-8.09, 10.84, 41.83], [-7.67, 7.8, 40.41], [-8.37, 12.73, 40.41], [-6.5, 13.13, 38.99], [-8.54, 10.12, 38.13], [-5.57, 10.77, 36.71], [-8.25, 8.23, 36.71], [-10.12, 7.82, 35.29], [-8.09, 10.84, 34.43], [-7.64, 7.87, 33.05], [-8.34, 12.8, 33.1], [-6.42, 13.06, 31.72], [-8.48, 9.84, 30.47], [-6.24, 9.52, 27.85], [-8.47, 7.66, 29.46], [-6.05, 12.86, 28.05]], "relaxed_positions_A": [[-4.18, 11.74, 7.49], [-5.47, 6.17, 7.78], [1.4, 6.45, 7.67], [0.52, 4.48, 9.74], [-4.41, 7.52, 9.47], [0.22, 1.63, 9.61], [-4.81, 9.91, 9.6], [-5.49, 4.1, 9.99], [-2.21, 1.81, 9.59], [-2.03, 7.35, 9.33], [-2.57, 4.15, 9.56], [-5.09, 6.59, 11.6], [1.19, 6.66, 11.59], [-8.43, 5.97, 12.07], [-2.13, 6.02, 12.03], [-0.51, 3.34, 12.63], [-2.63, 9.28, 12.63], [-4.58, 8.02, 14.58], [0.32, 4.46, 14.58], [-7.08, 6.63, 14.58], [2.67, 4.9, 14.58], [-2.45, 2.07, 14.58], [-5.99, 4.46, 14.58], [-0.76, 6.63, 14.58], [-3.64, 4.9, 14.58], [-0.51, 3.34, 16.53], [-2.63, 9.28, 16.53], [-4.26, 11.89, 17.08], [-2.13, 5.94, 17.08], [-5.13, 6.59, 17.62], [1.19, 6.59, 17.62], [0.65, 4.34, 19.57], [-4.35, 7.75, 19.57], [0.18, 1.51, 19.57], [-4.73, 10.11, 19.57], [-5.66, 4.34, 19.57], [-2.22, 1.81, 19.57], [-1.94, 7.46, 19.57], [-2.61, 4.17, 19.57], [-5.14, 6.54, 21.49], [1.22, 6.57, 21.5], [-4.3, 11.87, 22.07], [-2.0, 6.04, 22.12], [-0.16, 3.44, 22.92], [-2.72, 9.3, 22.6], [-4.85, 7.9, 24.12], [0.52, 5.0, 24.67], [-7.29, 6.51, 24.72], [2.86, 5.41, 24.69], [-2.0, 2.31, 25.16], [-2.01, 10.29, 24.7], [-0.68, 7.06, 24.62], [-3.81, 4.81, 24.43], [-0.13, 4.14, 26.78], [-3.1, 8.86, 26.4], [-2.55, 5.91, 26.79], [-12.63, 17.68, 7.49], [-13.91, 12.12, 7.78], [-7.05, 12.4, 7.67], [-7.93, 10.43, 9.74], [-12.85, 13.47, 9.47], [-8.23, 7.58, 9.61], [-13.25, 15.86, 9.6], [-13.94, 10.05, 9.99], [-10.65, 7.76, 9.59], [-10.47, 13.3, 9.33], [-11.01, 10.09, 9.56], [-13.53, 12.54, 11.6], [-7.25, 12.61, 11.59], [0.01, 0.02, 12.07], [-10.58, 11.97, 12.03], [-8.95, 9.28, 12.63], [-11.07, 15.23, 12.63], [-13.02, 13.97, 14.58], [-8.12, 10.41, 14.58], [-15.52, 12.58, 14.58], [-5.77, 10.84, 14.58], [-10.89, 8.02, 14.58], [-14.44, 10.41, 14.58], [-9.21, 12.58, 14.58], [-12.08, 10.84, 14.58], [-8.95, 9.28, 16.53], [-11.07, 15.23, 16.53], [4.19, 5.94, 17.08], [-10.57, 11.89, 17.08], [-13.57, 12.54, 17.62], [-7.26, 12.54, 17.62], [-7.79, 10.29, 19.57], [-12.79, 13.7, 19.57], [-8.26, 7.46, 19.57], [-13.18, 16.06, 19.57], [-14.11, 10.29, 19.57], [-10.67, 7.75, 19.57], [-10.38, 13.41, 19.57], [-11.05, 10.11, 19.57], [-13.62, 12.54, 21.52], [-7.24, 12.48, 21.5], [0.16, 0.24, 22.21], [-10.61, 11.89, 22.09], [-8.96, 9.21, 22.63], [-11.25, 15.34, 22.43], [-13.68, 14.51, 23.82], [-8.23, 10.5, 24.48], [-15.05, 12.33, 24.93], [-5.87, 10.64, 24.67], [-10.51, 7.71, 24.92], [-10.28, 16.01, 24.53], [-9.17, 12.7, 24.55], [-12.1, 10.09, 24.11], [-9.08, 9.76, 26.59], [-11.64, 14.68, 26.11], [-11.39, 11.72, 26.34], [-11.78, 12.73, 52.99], [-8.99, 13.14, 51.27], [-11.5, 10.79, 51.68], [-13.43, 10.34, 50.26], [-11.48, 13.23, 49.16], [-11.07, 10.17, 47.84], [-11.77, 15.15, 47.76], [-9.86, 15.53, 46.4], [-11.9, 12.52, 45.54], [-8.93, 13.18, 44.12], [-11.61, 10.63, 44.12], [-13.48, 10.22, 42.7], [-11.45, 13.24, 41.84], [-11.03, 10.2, 40.41], [-11.73, 15.13, 40.41], [-9.86, 15.53, 39.0], [-11.9, 12.52, 38.13], [-8.93, 13.18, 36.72], [-11.61, 10.63, 36.71], [-13.48, 10.22, 35.3], [-11.45, 13.24, 34.43], [-10.99, 10.18, 32.97], [-11.78, 15.12, 33.01], [-9.91, 15.5, 31.58], [-11.94, 12.4, 30.53], [-8.79, 13.02, 29.68], [-11.57, 10.4, 29.26], [-13.44, 9.83, 27.86], [1.73, 3.21, 52.99], [-12.37, 15.52, 51.27], [-14.88, 13.17, 51.68], [0.08, 0.82, 50.26], [2.03, 3.71, 49.16], [-14.44, 12.55, 47.84], [1.74, 5.63, 47.76], [3.65, 6.02, 46.4], [1.61, 3.0, 45.54], [-12.31, 15.56, 44.12], [-14.99, 13.01, 44.12], [0.02, 0.71, 42.7], [2.06, 3.72, 41.84], [-14.41, 12.58, 40.41], [1.78, 5.61, 40.41], [3.65, 6.02, 39.0], [1.61, 3.0, 38.13], [-12.31, 15.56, 36.72], [-14.99, 13.01, 36.71], [0.02, 0.71, 35.3], [2.06, 3.72, 34.43], [-14.39, 12.55, 32.98], [1.76, 5.61, 33.01], [3.64, 5.93, 31.59], [1.6, 2.81, 30.58], [-12.27, 15.59, 29.22], [-15.2, 12.9, 28.99], [-0.32, 0.6, 27.82], [-1.65, 5.59, 52.99], [1.14, 6.0, 51.27], [-1.37, 3.66, 51.68], [-3.29, 3.2, 50.26], [-1.35, 6.09, 49.16], [-0.94, 3.04, 47.84], [-1.63, 8.01, 47.76], [0.27, 8.4, 46.4], [-1.76, 5.38, 45.54], [1.2, 6.04, 44.12], [-1.48, 3.49, 44.12], [-3.35, 3.09, 42.7], [-1.31, 6.1, 41.84], [-0.9, 3.06, 40.41], [-1.6, 7.99, 40.41], [0.27, 8.4, 39.0], [-1.76, 5.38, 38.13], [1.2, 6.04, 36.72], [-1.48, 3.49, 36.71], [-3.35, 3.09, 35.3], [-1.31, 6.1, 34.43], [-0.9, 3.0, 33.02], [-1.66, 8.04, 33.08], [0.22, 8.36, 31.62], [-1.76, 5.23, 30.7], [1.12, 5.9, 29.48], [-1.58, 3.18, 29.46], [-3.44, 2.98, 27.93], [-5.02, 7.97, 52.99], [-2.24, 8.38, 51.27], [-4.75, 6.04, 51.68], [-6.67, 5.58, 50.26], [-4.73, 8.47, 49.16], [-4.31, 5.42, 47.84], [-5.01, 10.39, 47.76], [-3.1, 10.77, 46.4], [-5.14, 7.76, 45.54], [-2.18, 8.42, 44.12], [-4.86, 5.87, 44.12], [-6.73, 5.47, 42.7], [-4.69, 8.48, 41.84], [-4.28, 5.44, 40.41], [-4.98, 10.37, 40.41], [-3.1, 10.77, 39.0], [-5.14, 7.76, 38.13], [-2.18, 8.42, 36.72], [-4.86, 5.87, 36.71], [-6.73, 5.47, 35.3], [-4.69, 8.48, 34.43], [-4.24, 5.48, 33.05], [-5.0, 10.41, 33.05], [-3.07, 10.92, 31.75], [-5.0, 8.02, 30.65], [-2.14, 9.12, 29.43], [-4.5, 6.11, 29.31], [-5.87, 6.26, 27.35], [-8.4, 10.35, 52.99], [-5.62, 10.76, 51.27], [-8.12, 8.41, 51.68], [-10.05, 7.96, 50.26], [-8.11, 10.85, 49.16], [-7.69, 7.79, 47.84], [-8.39, 12.77, 47.76], [-6.48, 13.15, 46.4], [-8.52, 10.14, 45.54], [-5.56, 10.8, 44.12], [-8.24, 8.25, 44.12], [-10.11, 7.85, 42.7], [-8.07, 10.86, 41.84], [-7.65, 7.82, 40.41], [-8.35, 12.75, 40.41], [-6.48, 13.15, 39.0], [-8.52, 10.14, 38.13], [-5.56, 10.8, 36.72], [-8.24, 8.25, 36.71], [-10.11, 7.85, 35.3], [-8.07, 10.86, 34.43], [-7.62, 7.88, 33.06], [-8.37, 12.81, 33.11], [-6.44, 13.06, 31.74], [-8.49, 9.83, 30.47], [-6.23, 9.55, 27.83], [-8.42, 7.67, 29.44], [-6.03, 12.85, 28.08]], "largest_force_eV_per_A": 0.032}, "notes_on_the_results": {"warnings": ["The joined cell has rearranged, moving an atom of Ba in BaSe₃ by 2.1 Å, and another search could end elsewhere."]}, "run_times": ["structure search with the learned potential PET-MAD and D3 (252 atoms): 621 s on 16 vCPUs (AMD EPYC).", "r²SCAN+rVV10 potentials and edges of a bulk crystal in our DFT code, 2 runs (8 to 14 atoms): 6 to 10 s each on 16 vCPUs (AMD EPYC).", "HSE06 band edges of a bulk crystal in our DFT code, 2 runs (8 to 14 atoms): 14 to 23 s each on 16 vCPUs (AMD EPYC).", "r²SCAN+rVV10 relaxation of a slab in our DFT code, 3 runs (112 to 252 atoms): 134 to 981 s each on 16 vCPUs (AMD EPYC, Intel Xeon).", "r²SCAN+rVV10 single point of a slab in our DFT code (252 atoms): 993 s on 60 vCPUs (AMD EPYC).", "r²SCAN+rVV10 single point of a slab in our DFT code, 2 runs (112 to 140 atoms): 196 to 390 s each on 16 vCPUs (Intel Xeon)."]}